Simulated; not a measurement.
{"series": "The size of Mg on a site of Si in crystals with a gap, at the charge -1", "what_changes": "the host", "about": "These values are gathered from the members' own records, and the series may have further members that aren't given here. A pair of members is compared in the methods that have both. The methods disagree on it if two put it in opposite orders, each by more than any stated margin, and it's otherwise too close to tell if one is within that margin. Signs are counted likewise. A percentage is null where the mean size is within the margin. Agreement between methods doesn't show that they're right.", "quantities": [{"quantity": "the relaxation volume with the Fermi level tied to the valence band's edge, in Å³", "methods_and_checks": ["Plane-wave PAW DFT, from supercells' stresses, with each method on its own lattice. Against measurements, and as a share of their mean size, HSE06 missed the volumes of 12 dopants in Si, Ge, GaAs and diamond by 20% on average, the pressure shifts of 16 levels in Si, Ge, GaAs and InP by 19%, and the traceless dipoles of 6 defects in Si and diamond by 26%, with every clear sign right. Most of those levels' shifts are largely the band's own. No other host was checked, and so no oxide or nitride."], "members": [{"member": "3C-SiC", "HSE06": 7.8, "DD-r²SCAN": 7.8, "r²SCAN": 7.6}, {"member": "4H-SiC", "HSE06": 7.8, "DD-r²SCAN": 7.8, "r²SCAN": 7.6}, {"member": "silicon", "HSE06": 11.1, "DD-r²SCAN": 11.1, "r²SCAN": 11.0}, {"member": "α-quartz", "note": "This volume may depend on the supercell."}, {"member": "β-Si3N4", "HSE06": 10.0, "DD-r²SCAN": 9.8, "r²SCAN": 9.9}]}]}